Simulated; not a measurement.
{"formula": "PaCm2O6", "space_group": "Immm", "property": "magnetic ground state among collinear orders", "method": {"name": "r²SCAN", "program": "dft", "known_error": "On compounds of Ce, Yb and the actinides in our tests, it told rightly whether a magnet has a net moment or is an antiferromagnet in 29 of 41, and gave moments to 30 of 43 that have no magnetic order."}, "notes": ["The moments are spins alone, and a site's is that within a sphere whose radius is about 0.4 of its atom's shortest bond.", "A label such as O1 counts that element's sites, in the structure's order.", "The values with spin–orbit coupling rest on a further run, with no atom moved and the spins started along c. All the others leave it out.", "The polarisation is averaged over about 0.1 eV.", "Nearly all the compounds of Cm from which the hull is built are copies of like elements' compounds, so a missing competing phase is likelier than usual.", "Few compounds of Pa have been made, so a missing competing phase is likelier than usual.", "r²SCAN can choose the wrong magnetic order in a metal."], "caution": "Some of these results are doubtful; see the notes after them.", "structure": {"cell": {"a": 3.867, "b": 5.442, "c": 11.455}, "sites": [["Pa", "2a", 0, 0, 0], ["Cm", "4i", 0, 0, 0.3327], ["O", "4h", 0, 0.2624, 0.5], ["O", "8l", 0, 0.2435, 0.1605]], "relaxed_in": "r²SCAN", "starting_structure": "a guess, made by putting other elements into another crystal's structure, with its cell estimated from like compounds, by learned potentials and a fit to DFT's volumes"}, "values": {"magnetic_order": "ferromagnetic", "kind_of_order_is_decided_in_this_method": true, "net_moment_μB_per_formula_unit": 13.0, "magnetisation_T": 1.26, "site_moments_μB": {"Pa": 0.05, "Cm": 6.16, "O1": -0.04, "O2": -0.05}, "spin_polarisation_at_fermi_level_percent": 100, "whole_band_gap_of_the_insulating_spin_eV": 3.73, "with_spin_orbit": {"sizes_of_spin_moments_μB": {"Cm": 5.94}, "net_spin_moment_μB_per_formula_unit": 12.64}, "without_it_on_the_same_k_points": {"sizes_of_spin_moments_μB": {"Cm": 6.16}, "net_spin_moment_μB_per_formula_unit": 13.0}, "list_of_orders": [{"order": "parallel spins", "energy_meV_per_magnetic_atom": 0}, {"order": "spins opposed in 1/5 of the Cm–Cm pairs at 3.84 Å, half at 3.87 Å and half at 5.44 Å", "energy_meV_per_magnetic_atom": 5.0}, {"order": "spins opposed in 1/5 of the Cm–Cm pairs at 3.84 Å, none at 3.87 Å and half at 5.44 Å", "energy_meV_per_magnetic_atom": 11.4}, {"order": "spins opposed in 2/5 of the Cm–Cm pairs at 3.84 Å, all at 3.87 Å and all at 5.44 Å", "energy_meV_per_magnetic_atom": 16.8}, {"order": "spins opposed in all of the Cm–Cm pairs at 3.84 Å, none at 3.87 Å and half at 5.44 Å", "energy_meV_per_magnetic_atom": 38}]}, "ground_state": {"method": "r²SCAN", "program": "dft", "energy_above_hull_meV_per_atom": 0}, "notes_on_the_results": {"notes": ["By their coarse meshes of k-points, the list's energies can be several meV off.", "This is the lowest state found from 11 collinear starts. The list's distances and energies, per Cm, are from rougher runs with fewer k-points, on the structure relaxed from parallel spins. With the two compared states relaxed and with the full k-points, the best other state of short period (spins opposed in 1/5 of the pairs at 3.84 Å, none at 3.87 Å and half at 5.44 Å) lies 11.5 meV per Cm higher. An order that turns over less often, as with two layers up and two down, or unevenly, as with one spin in four, lies closer to parallel spins, at +4.6 meV per Cm with the full k-points, but isn't counted as the best other state. The list leaves out further states, from +17.7 up.", "It is a half-metal, with its gap in the minority spin. r²SCAN puts the filled 5f levels of protactinium too high and the empty ones too low, which can close a gap, and then makes its magnetic order and spin polarisation unreliable. Such salts are usually insulators, so the real crystal may well have a gap."]}}